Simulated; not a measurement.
{"material": "Fm-3m Cu(100) on F-43m ZnSe(100)", "family": "metals on semiconductors and insulators", "design": {"substrate": "ZnSe", "film": "Cu", "fit": 1}, "method": "One abrupt interface between two stoichiometric slabs in vacuum, at 0 K, with the film strained to the substrate. Indices are on the axes of each space group's standard setting. Each crystal was relaxed beforehand in r²SCAN+rVV10 in VASP. The learned potential PET-MAD ranked its faces and endings, and with D3 chose the arrangement, and but for magnetic metals and some other magnets set the film's thinning and inner displacements and each slab's far face, which DFT holds as they are. r²SCAN+rVV10 in our DFT code (PAW, 480 eV, dipole correction) relaxed up to 6 Å on each side of the interface, and the same atoms of each slab alone, for up to three pairs of endings. The values are those of the pair with the highest work of separation less the cost of its two cuts, which is the potential's less what the bare slabs gain in DFT. Band edges are those of the unstrained bulk crystals in HSE06, plus any spin–orbit shift from r²SCAN in VASP, lined up by the atoms' potentials in each slab's middle, and followed to the interface along any field there.", "check_against_measurements": {"summary": "The barriers were compared with published measurements on 249 pairs, whatever face was measured and with a pair's two barriers related by its measured gap, and were 0.45 eV off for electrons and 0.53 for holes (root mean square), with the largest misses on wide gaps. Their differences between two substrates under one metal beat predicting none, though for electrons only narrowly without the gaps of over 5 eV, but those between two metals on one substrate didn't: they were 0.44 eV off against 0.38, though 70% of those measured at 0.2 eV or more had the right sign. The works were compared with those of 62 pairs, mostly from liquid drops on ceramics or glass and then raised by 28% (the median by which the solid metals' calculated surface energies exceed their liquids' measured surface tensions), and were 0.76 J/m² too high on average, most of all on nitrides, SiC and diamond, and their differences were worse than predicting none (1.04 against 0.54 J/m²). The dipole is unchecked. Where two metals' barriers were calculated to differ by 0.65 eV or more, the measured difference was typically a third of that, so a ranking of metals is the calculation's, and may not hold in real contacts. The 25 electron barriers that were calculated at 0.6 eV or less, with 1.5 eV or more for holes, were 0.5 eV too low on average. About a fifth of the library was added after this comparison: most of its magnets, ordered alloys and semimetals, every crystal of over 24 atoms, and those with Pr, Nd or a noble gas. Eleven electron barriers with those metals, seven of them Cr's, were then 0.77 eV off, or 0.43 without Cr on BN, which was 2.2 eV too low. Three more were stopped unfinished.", "properties": {"electron barrier": {"bar": "missed, with an error in a change of substrate of 0.63 eV, against a bar of 0.40 and 1.31 for predicting no change", "least_change_taken_as_resolved": "0.65 eV"}, "hole barrier": {"bar": "missed, with an error in a change of substrate of 0.80 eV, against a bar of 0.40 and 1.71 for predicting no change", "least_change_taken_as_resolved": "0.8 eV"}}, "failed": {"a barrier's change between two metals on one substrate": "an error of 0.44 eV, against a bar of 0.40 and 0.38 for predicting no change", "work of separation": "an error in a change of 1.04 J/m², against a bar of 0.45 and 0.54 for predicting no change"}}, "warnings": ["Nothing tests how far the two crystals would react in time, or whether this interface could be grown. Other faces, endings or oxygen contents can give very different values."], "caution": "Some of these results are doubtful; see the notes after them.", "substrate": {"formula": "ZnSe", "space_group": "F-43m", "lattice_lengths_A": [5.645, 5.645, 5.645], "face": "(100)", "cells_in_the_ending": 2, "outer_planes_before_relaxing": "Se, Zn₂ at 1.4 Å, Se₂ at 2.8 Å", "on_the_relaxed_bare_face": "each element's outermost atom lies at a depth of 0.0 Å for Se and 1.7 Å for Zn", "hse06_gap_eV": 2.34, "r2scan_rvv10_gap_without_spin_orbit_coupling_eV": 1.87, "spin_orbit_coupling_included": true, "bare_ionisation_energy_eV": 7.24, "bare_electron_affinity_eV": 4.9}, "film": {"formula": "Cu", "space_group": "Fm-3m", "lattice_lengths_A": [3.569, 3.569, 3.569], "face": "(100)", "cells_in_the_ending": 1, "outer_planes_before_relaxing": "Cu, Cu at 1.8 Å", "note": "The lattice lengths are the unstrained crystal's, and the bare levels the strained film's.", "bare_work_function_eV": 4.6}, "fit": "5 cells of Cu(100) on 2 of ZnSe(100), with [031] along [001], in 31.9 Å² and 63 atoms; the film is strained by +0.0% and +0.0% in the plane and +0.0% along its normal", "values": {"electron_barrier_eV": 1.45, "hole_barrier_eV": 0.9, "work_of_separation_J_per_m2": 1.63, "shortest_distance_across_A": 2.39, "interface_dipole_eV": -1.74}, "standard_errors": {}, "definitions": {"electron_barrier_eV": "The substrate's conduction edge less the Fermi level.", "hole_barrier_eV": "The Fermi level less the substrate's valence edge.", "work_of_separation_J_per_m2": "The energy to part the interface into two relaxed slabs, with the film still strained.", "shortest_distance_across_A": "The shortest distance between an atom of the substrate and one of the film.", "interface_dipole_eV": "How far joining raises the film's levels against the substrate's, from where a common vacuum level puts them."}, "search": ["the learned potential PET-MAD, with D3's dispersion, relaxed 32 placings of 2 pairs of endings, and has a work of separation of 1.75 J/m² for this one", "ZnSe(100) is made neutral by a partly filled outer plane, and ends, before relaxing and in 2 cells of its face, in Se, Zn₂ at 1.4 Å, Se₂ at 2.8 Å"], "other_endings": ["in the same DFT with ZnSe ending in Zn, Se₂ at 1.4 Å, Zn₂ at 2.8 Å, which ranks 0.15 J/m² behind: electron barrier 0.87 eV, hole barrier 1.47 eV, dipole +0.22 eV and work of separation 1.19 J/m², with a bare ionisation energy of 5.85 eV for ZnSe and Cu–Zn nearest across (its joined cell's furthest atom, of Zn, moved 0.60 Å; less sure, for a rearranged bare slab)"], "bonding": "shortest distance across 2.39 Å (Cu–Se, the film's atom first); contacts within 1.17 times their covalent radii and 0.7 Å of both atoms' shortest: Cu–Se 12.6 per nm² at 2.39–2.40 Å, Cu–Zn 12.6 per nm² at 2.50–2.60 Å", "structure": {"cell_A": [[3.991, 3.991, 0.0], [-3.991, 3.991, 0.0], [0.0, 0.0, 44.8]], "symbols": "Se Zn Zn Se Se Zn Zn Se Se Zn Zn Se Se Zn Zn Se Se Zn Zn Se Se Zn Zn Se Se Zn Zn Se Cu Cu Cu Cu Cu Cu Cu Cu Cu Cu Cu Cu Cu Cu Cu Cu Cu Cu Cu Cu Cu Cu Cu Cu Cu Cu Cu Cu Cu Cu Cu Cu Cu Cu Cu", "substrate_atoms": 28, "positions_from_the_learned_potential_A": [[-0.01, 1.99, 6.76], [-0.0, 0.49, 8.48], [-0.0, 3.5, 8.48], [1.99, 3.99, 9.8], [-2.0, 3.99, 9.8], [-1.97, 5.99, 11.23], [1.98, 5.99, 11.23], [-0.0, 2.0, 12.64], [-0.0, 5.99, 12.64], [0.0, 0.0, 14.05], [0.0, 3.99, 14.05], [2.0, 3.99, 15.46], [-2.0, 3.99, 15.46], [2.0, 2.0, 16.87], [-2.0, 2.0, 16.87], [0.0, 2.0, 18.28], [0.0, 5.99, 18.28], [0.0, 0.0, 19.69], [0.0, 3.99, 19.69], [1.99, 3.99, 21.14], [-2.0, 3.99, 21.06], [-1.98, 5.92, 22.5], [-2.01, 2.06, 22.51], [0.0, 1.99, 23.89], [-0.0, 5.99, 23.93], [3.37, 4.02, 25.32], [0.62, 3.95, 25.32], [-1.99, 3.99, 25.96], [2.0, 3.99, 38.04], [-1.2, 6.39, 36.33], [2.0, 4.0, 34.55], [-1.19, 6.39, 32.8], [2.0, 4.0, 31.05], [-1.19, 6.41, 29.28], [2.0, 3.99, 27.4], [0.4, 7.19, 38.04], [1.2, 5.59, 36.33], [0.4, 7.19, 34.55], [1.2, 5.59, 32.8], [0.4, 7.19, 31.04], [1.19, 5.57, 29.28], [0.36, 7.19, 27.56], [1.2, 1.6, 38.04], [-1.99, 3.99, 36.33], [1.2, 1.6, 34.55], [-1.99, 4.0, 32.8], [1.2, 1.6, 31.04], [-1.99, 4.0, 29.33], [1.2, 1.65, 27.51], [-0.4, 4.79, 38.04], [0.4, 3.2, 36.33], [-0.4, 4.79, 34.55], [0.4, 3.2, 32.8], [-0.39, 4.79, 31.04], [0.42, 3.18, 29.27], [-0.36, 4.8, 27.55], [-1.2, 2.4, 38.04], [-0.4, 0.8, 36.33], [-1.19, 2.4, 34.55], [-0.4, 0.8, 32.8], [-1.2, 2.4, 31.05], [-0.42, 0.82, 29.27], [-1.2, 2.34, 27.51]], "relaxed_positions_A": [[-0.01, 1.99, 6.76], [-0.0, 0.49, 8.48], [-0.0, 3.5, 8.48], [1.99, 3.99, 9.8], [-2.0, 3.99, 9.8], [-1.97, 5.99, 11.23], [1.98, 5.99, 11.23], [0.0, 2.0, 12.64], [0.0, 5.99, 12.64], [0.0, 0.0, 14.05], [0.0, 3.99, 14.05], [2.0, 3.99, 15.46], [-2.0, 3.99, 15.46], [2.0, 2.0, 16.87], [-2.0, 2.0, 16.87], [0.0, 2.0, 18.28], [0.0, 5.99, 18.28], [0.0, 0.0, 19.69], [0.0, 3.99, 19.69], [2.0, 3.99, 21.13], [-2.0, 3.99, 21.05], [-1.98, 5.92, 22.5], [-2.01, 2.06, 22.5], [0.0, 2.0, 23.9], [0.0, 5.99, 23.92], [3.34, 4.02, 25.31], [0.65, 3.96, 25.31], [-1.99, 3.99, 26.0], [2.0, 3.99, 38.12], [-1.2, 6.39, 36.4], [2.0, 3.99, 34.62], [-1.2, 6.39, 32.87], [2.0, 3.99, 31.09], [-1.19, 6.4, 29.3], [2.0, 3.99, 27.42], [0.4, 7.18, 38.12], [1.2, 5.59, 36.4], [0.4, 7.19, 34.62], [1.2, 5.59, 32.87], [0.4, 7.19, 31.09], [1.19, 5.58, 29.3], [0.36, 7.18, 27.56], [1.2, 1.6, 38.12], [-2.0, 3.99, 36.4], [1.2, 1.6, 34.62], [-1.99, 3.99, 32.87], [1.21, 1.6, 31.09], [-1.99, 3.99, 29.34], [1.19, 1.65, 27.53], [-0.4, 4.79, 38.12], [0.4, 3.19, 36.4], [-0.4, 4.79, 34.62], [0.4, 3.2, 32.87], [-0.39, 4.79, 31.09], [0.42, 3.18, 29.29], [-0.36, 4.8, 27.56], [-1.2, 2.39, 38.12], [-0.4, 0.8, 36.4], [-1.2, 2.4, 34.62], [-0.4, 0.8, 32.87], [-1.2, 2.4, 31.09], [-0.41, 0.82, 29.29], [-1.19, 2.35, 27.53]], "largest_force_eV_per_A": 0.038}, "notes_on_the_results": {"known_limit": "Against measurements of liquid metals on crystals with a gap, this method's works of separation did worse than predicting no change. They are those of ideal, clean faces, and can be many times the measured ones, above all on diamond, SiC and nitrides. Our DFT code often warns that a k-mesh, which is shifted off Γ, lacks the crystal's symmetry. For 107 bulk crystals with that warning, the HSE06 gaps were within 0.1 eV of VASP's. Its effect on the slabs is untested. ", "warnings": ["ZnSe's bare levels, and so the dipole, are those of its partly filled plane, and may be far from a real surface's. So may the line-up, where the crystals hardly bond."]}, "run_times": ["structure search with the learned potential PET-MAD and D3 (63 atoms): 137 s on 16 vCPUs (AMD EPYC).", "r²SCAN+rVV10 potentials and edges of a bulk crystal in our DFT code (2 atoms): 5 s on 16 vCPUs (Intel Xeon).", "HSE06 band edges of a bulk crystal in our DFT code (2 atoms): 6 s on 16 vCPUs (AMD EPYC).", "r²SCAN+rVV10 relaxation of a slab in our DFT code, 5 runs (28 to 63 atoms): 24 to 297 s each on 16 vCPUs (AMD EPYC, Intel Xeon).", "r²SCAN+rVV10 single point of a slab in our DFT code, 5 runs (28 to 63 atoms): 30 to 146 s each on 16 vCPUs (AMD EPYC)."]}